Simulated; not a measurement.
{"solid": "Co3O4", "about": "A crystal that was tested as a rival to conductors in their atomic layer deposition. It may be unstable, or no solid at these temperatures. It was relaxed from a database's structure, with no shaking. No other forms were searched, so this needn't be the lowest or the usual one.", "method": "Plane-wave PAW DFT, with no Hubbard U or spin–orbit coupling. rev-vdW-DF2 made the structures, and the other functionals are single points on those. Each energy had a search for lower electronic states, and is extrapolated to no smearing. optB88-vdW is close kin to rev-vdW-DF2, so their agreement shows little, and RPBE has no dispersion, which leaves layered and molecular crystals strained or unbound. Every functional's thermal terms come from rev-vdW-DF2's harmonic phonons (by phonopy), at a fixed volume, with no electronic, magnetic or configurational entropy. Melting, sublimation and other changes of phase are ignored.", "lab_check": "This sort of solid hasn't been checked against measurements here.", "formation_in_eV_an_atom": {"from": "solid Co and O₂ as an ideal gas at 1 bar", "static_energy": {"rev-vdW-DF2": -1.169, "r²SCAN+rVV10": -1.434, "optB88-vdW": -1.275, "RPBE": -0.865}, "agreement_on_that": "The methods agree on the sign, and range over 0.57 eV an atom, or 48% of their mean.", "enthalpy_at_298_K": {"rev-vdW-DF2": -1.155, "r²SCAN+rVV10": -1.42, "optB88-vdW": -1.261, "RPBE": -0.851}, "free_energy_at_200_°C": {"rev-vdW-DF2": -0.883, "r²SCAN+rVV10": -1.149, "optB88-vdW": -0.99, "RPBE": -0.579}, "free_energy_at_300_°C": {"rev-vdW-DF2": -0.827, "r²SCAN+rVV10": -1.092, "optB88-vdW": -0.933, "RPBE": -0.523}, "free_energy_at_400_°C": {"rev-vdW-DF2": -0.771, "r²SCAN+rVV10": -1.036, "optB88-vdW": -0.877, "RPBE": -0.467}}, "in_rev-vdW-DF2": {"space_group": "Fd-3m (227)", "volume_in_Å³_an_atom": 9.31, "shortest_distances_in_Å": {"Co–Co": 2.845, "Co–O": 1.916, "O–O": 2.56}, "structure": {"cell": {"a_Å": 5.691, "b_Å": 5.691, "c_Å": 5.691, "alpha": 60.0, "beta": 60.0, "gamma": 60.0}, "fractional_positions": "Co 0.1250 0.6250 0.6250; Co 0.6250 0.6250 0.1250; Co 0.6250 0.1250 0.6250; Co 0.6250 0.6250 0.6250; Co 0.2500 0.2500 0.2500; Co 0.0000 0.0000 0.0000; O 0.8624 0.8624 0.8624; O 0.3876 0.8373 0.3876; O 0.8373 0.3876 0.3876; O 0.3876 0.3876 0.8373; O 0.4127 0.8624 0.8624; O 0.8624 0.8624 0.4127; O 0.3876 0.3876 0.3876; O 0.8624 0.4127 0.8624"}, "phonons": {"atoms_in_the_supercell": 56, "highest_in_cm⁻¹_with_no_LO–TO_splitting": 632, "zero_point_energy_in_eV_an_atom": 0.076, "entropy_at_298_K_in_J/K_a_mole_of_formula_units": 103.3}}, "Kohn–Sham_gap_in_eV_on_the_k-mesh,_which_can_miss_the_band_edges_or_a_crossing": {"rev-vdW-DF2": 0.44, "r²SCAN+rVV10": 1.23, "optB88-vdW": 0.54, "RPBE": 0.56}, "moments_in_μB": {"rev-vdW-DF2": {"largest_on_an_atom": 2.26, "net_a_formula_unit": 0.0}, "r²SCAN+rVV10": {"largest_on_an_atom": 2.52, "net_a_formula_unit": 0.0}, "optB88-vdW": {"largest_on_an_atom": 2.29, "net_a_formula_unit": 0.0}, "RPBE": {"largest_on_an_atom": 2.32, "net_a_formula_unit": 0.0}}, "doubts": ["Only collinear magnetic orders that fit this cell were searched. Without a U these functionals describe such a salt's open d shells poorly."], "run_times": ["rev-vdW-DF2 relaxation of a crystal, 2 runs (14 atoms): 6 to 8 s each on 16 vCPUs (AMD EPYC).", "rev-vdW-DF2 single point, with a search for lower electronic states, 2 runs (14 atoms): 12 to 16 s each on 16 vCPUs (AMD EPYC).", "r²SCAN+rVV10 single point, with a search for lower electronic states (14 atoms): 47 s on 16 vCPUs (AMD EPYC).", "optB88-vdW single point, with a search for lower electronic states (14 atoms): 12 s on 16 vCPUs (AMD EPYC).", "RPBE single point, with a search for lower electronic states (14 atoms): 7 s on 16 vCPUs (AMD EPYC).", "rev-vdW-DF2 forces for phonopy's finite displacements, in the DFT code (56 atoms): 116 s on 16 vCPUs (AMD EPYC)."]}